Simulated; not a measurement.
{"series": "The midpoint of the slip by 1/6[1 1 -2] on (1 1 1) in fcc Cu(1−x)Ag(x)", "what_changes": "the composition", "about": "These values are gathered from the members' own records, and the series may have further members that aren't given here. A pair of members is compared in the methods that have both. The methods disagree on it if two put it in opposite orders, each by more than any stated margin, and it's otherwise too close to tell if one is within that margin. Signs are counted likewise. A percentage is null where the mean size is within the margin. Agreement between methods doesn't show that they're right.", "quantities": [{"quantity": "the fault's energy, in mJ/m²", "methods_and_checks": ["r²SCAN relaxed a member in the DFT code, with plane waves and PAW, and any other functional is a single point on that structure, scaled to its own volume but for HSE06 and TASK. The energy of slip hasn't been checked against measurements."], "members": [{"member": "x = 0", "r2SCAN": 185.0, "PBEsol": 190.0, "RPBE": 151.0}, {"member": "x = 0.083", "note": "Its 3 quasirandom cells span 1.7 mJ/m².", "r2SCAN": 160.0, "PBEsol": 167.0, "RPBE": 131.0}, {"member": "x = 0.25", "note": "Its 3 quasirandom cells span 2.7 mJ/m².", "r2SCAN": 128.0, "PBEsol": 140.0, "RPBE": 106.0}], "agreement": {"margin": 3.0, "all methods": {"on_each_member's_sign": {"agree": 3, "disagree": 0}, "on_each_pair's_order": {"agree": 3, "disagree": 0}}, "PBEsol against r2SCAN": {"on_each_member's_sign": {"agree": 3, "disagree": 0}, "on_each_pair's_order": {"agree": 3, "disagree": 0}, "mean_difference": 8.0, "mean_absolute_difference_as_percent_of_the_mean_size": 5.1, "mean_absolute_difference_in_changes_between_members_as_percent_of_their_mean_size": 12.3}, "RPBE against r2SCAN": {"on_each_member's_sign": {"agree": 3, "disagree": 0}, "on_each_pair's_order": {"agree": 3, "disagree": 0}, "mean_difference": -28.3, "mean_absolute_difference_as_percent_of_the_mean_size": 18.0, "mean_absolute_difference_in_changes_between_members_as_percent_of_their_mean_size": 21.1}}}]}